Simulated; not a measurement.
{"series": "Thermal ALD from Ti(CH3)Cl3 and Al(N(CH3)2)3 and then H2", "what_changes": "the film or its face", "about": "These values are gathered from the members' own records, and the series may have further members that aren't given here. A pair of members is compared in the methods that have both. The methods disagree on it if two put it in opposite orders, each by more than any stated margin, and it's otherwise too close to tell if one is within that margin. Signs are counted likewise. A percentage is null where the mean size is within the margin. Agreement between methods doesn't show that they're right.", "quantities": [{"quantity": "the lowest temperature at which the precursor by itself goes on depositing its metal, or a carbide, nitride, oxide or phosphide of it, in K", "methods_and_checks": ["Our own mean-field simulations of thermal ALD on one face of the film, every 25 °C from 50 to 650 °C, with rate constants from plane-wave DFT: rev-vdW-DF2's structures and vibrations, and each functional's single points. Doses are 10 Pa of the precursor for 2 s and 100 Pa of each co-reactant for 10 s. optB88-vdW is close kin to rev-vdW-DF2, and RPBE has no dispersion, which can give a molecule a false barrier to landing. The model has only the film's own surface and buries free carbon only where a quantity says so, so it can miss the decomposition that ends a real window. It assumes that by-products never return, so that an uphill cycle can run, that a dose of Si or B limits itself, and that just one layer of a compound film can react in a cycle, and mixes freely. It also assumes that H and a co-reactant's own species don't crowd the precursor's, though in DFT's layers they do. Many windows rest on that, so a note gives rev-vdW-DF2's value with shared crowding where it differs. Each cycle has its own list of steps, whose choice can change a carbon-bearing precursor's growth hundreds of times, and decide whether there is any. A full layer can jam, since a step's products need their whole size in it, which can give a false lack of growth. Growth can be very sensitive to those sizes: making one residue 7% smaller cut one cycle's a hundredfold, and giving fragments that differ only in H their own sizes, in place of one, moved some onsets by over 200 K, in several functionals alike. Growth counts as the film's where it's near its composition, the precursor doesn't go on depositing with its residues, and no one foreign solid stays favoured, with over one atom a nm² of its foreign elements on the face, through all the doses (in unlimited growth, the precursor's) of the last cycle, or of most of the last ones where they swing. One usually is after some dose, so a real film may be impure. Growth doesn't count as self-limited where a longer dose of the precursor, or of a co-reactant with Al or Zn, was found to raise the deposit steeply, to several layers. All four functionals put every checked deposition from a halide, a carbonyl or RuO4 too far uphill, by about half of its enthalpy's mean size, so a lack of growth, or etching, may be false even where they agree. This model missed our pass mark against published processes (70% of each outcome right, and temperatures within 50 K, better than guessing their median and 75% in order). So did an earlier version, whose cases guided its changes. It ran at its own doses, on flat faces, and is fitted to no case, but wasn't built blind to any. Growth counted, self-limited or not, at any temperature that the paper tried, unless one foreign solid stayed favoured. The figures are rev-vdW-DF2's. Its new cases are too few for a pass. Of 6 processes that grew the metal, it grew it in 3, but all of those are just old cases with one more dose. In 6 that grew an oxide or a nitride, it grew no metal, but nothing else either. For 7 precursors, its temperatures of decomposition were a mean 219 K from the published ones (42% of the absolute temperature; +162 K with its sign), or 120 K (23%; +40 K) if their carbon can become graphite, against 85 K for guessing their median. Many of the published ones are only upper bounds, and one is disputed. On the old cases, which are no test of the changes, it grew the metal in 19 of the 24 that did (RPBE in 4, and rev-vdW-DF2 in 2 if every adsorbate crowds every other), and wrongly in 3 of the 11 that didn't. It was off by 78 K (16%; +58 K) in 18 lowest reported temperatures of growth, against 47 K for guessing, and by 267 K (50%; +255 K) in 8 of decomposition, or 126 K (24%; +37 K) with graphite, against 86 K. Temperatures outside 50 to 650 °C count as those ends, and without graphite 9 of the 15 precursors didn't decompose below 650 °C. Most of the processes that grew the metal burn the ligands of Ru, Rh or Ir, and none confirms the model's growth from a chloride, or of a silicide or an aluminide. The model also missed our pass mark on published processes for Co, Cu, Ni, Pt, W and four nitrides, with no silicide or aluminide among them. They were listed beforehand, but the model was then changed after runs on closely related cycles, and a few weren't calculated. In rev-vdW-DF2 it grew the metal in 13 of 15 that did (7 if every adsorbate crowds every other, and 4 in RPBE), though two of those were only a Cu precursor's own decomposition. The count stayed at 13 until more of nitrogen's steps were added, which made it 14, but that came after these results had been seen, so the gain is no test. It grew the metal in just 2 of 12 more that had been set aside as poorer tests. It grew a conducting nitride in 2 of 10 that did, and only from 450 °C. Of 28 that gave an oxide, another nitride or nothing, it wrongly grew the conductor in 11 (4 with that crowding), and nothing in 14. With O₂ or O₃ as the only co-reactant, all 12 processes of Co, Cu, Ni and W really gave oxides, but it gave the metal in 7. It was off by a mean 122 K (23% of the absolute temperature; +89 K with its sign) in 11 lowest reported temperatures of growth, most of all on the nitrides, against 79 K for guessing their median. In 11 temperatures of decomposition, many only bounds and none on Cu or Ni, it was off by 264 K (51%; +264 K), or 135 K (26%; +84 K) with graphite, against 66 K. Those figures count as 650 °C the 2 that didn't grow below that, and the 7 that didn't decompose (1 with graphite)."], "members": [{"member": "Al₃Ti(110)", "note": "With shared crowding, 448 K. Any metal from the precursor by itself grows at this compound face's rates, though it would soon cover the face, so such growth may be false. The precursor's carbon has no sink in the model's main runs, so any that stays shuts the face, and limits the growth by assumption. A lack of deposition by the precursor alone, or a window's upper end, is therefore no sign that it's stable. In the other limit, if its carbon can also become graphite with no barrier, which may be too easy, the precursor alone first goes on depositing at 125 °C in rev-vdW-DF2. Only bare C atoms and chains become graphite, so any other fragments can jam the face, and delay that by over 100 K. TiCl3 leaves as fast as its vapour pressure in the model allows at 200 to 225 °C in r²SCAN+rVV10; 225 °C in optB88-vdW. That rate is an upper bound, and the pressure can be several powers of ten off, so any etching, onset or end of growth there is unsure. Near or below the simulated amounts of C*, DFT's layers rebuild the face or react, so their saturation is unsure, and a real face may go on reacting.", "r²SCAN+rVV10": 498.0, "optB88-vdW": 548.0}, {"member": "γ-TiAl(110)", "note": "No temperature can be given in rev-vdW-DF2 and optB88-vdW. With shared crowding, 523 K. Any metal from the precursor by itself grows at this compound face's rates, though it would soon cover the face, so such growth may be false. The precursor's carbon has no sink in the model's main runs, so any that stays shuts the face, and limits the growth by assumption. A lack of deposition by the precursor alone, or a window's upper end, is therefore no sign that it's stable. In the other limit, if its carbon can also become graphite with no barrier, which may be too easy, the precursor alone first goes on depositing at 175 °C in rev-vdW-DF2. Only bare C atoms and chains become graphite, so any other fragments can jam the face, and delay that by over 100 K. TiCl3 leaves as fast as its vapour pressure in the model allows at 200 °C in r²SCAN+rVV10. That rate is an upper bound, and the pressure can be several powers of ten off, so any etching, onset or end of growth there is unsure. Near or below the simulated amounts of C*, DFT's layers rebuild the face or react, so their saturation is unsure, and a real face may go on reacting."}]}, {"quantity": "the lowest temperature at which one dose of the precursor by itself leaves a C atom a nm² in broken ligands, in K", "methods_and_checks": ["Our own mean-field simulations of thermal ALD on one face of the film, every 25 °C from 50 to 650 °C, with rate constants from plane-wave DFT: rev-vdW-DF2's structures and vibrations, and each functional's single points. Doses are 10 Pa of the precursor for 2 s and 100 Pa of each co-reactant for 10 s. optB88-vdW is close kin to rev-vdW-DF2, and RPBE has no dispersion, which can give a molecule a false barrier to landing. The model has only the film's own surface and buries free carbon only where a quantity says so, so it can miss the decomposition that ends a real window. It assumes that by-products never return, so that an uphill cycle can run, that a dose of Si or B limits itself, and that just one layer of a compound film can react in a cycle, and mixes freely. It also assumes that H and a co-reactant's own species don't crowd the precursor's, though in DFT's layers they do. Many windows rest on that, so a note gives rev-vdW-DF2's value with shared crowding where it differs. Each cycle has its own list of steps, whose choice can change a carbon-bearing precursor's growth hundreds of times, and decide whether there is any. A full layer can jam, since a step's products need their whole size in it, which can give a false lack of growth. Growth can be very sensitive to those sizes: making one residue 7% smaller cut one cycle's a hundredfold, and giving fragments that differ only in H their own sizes, in place of one, moved some onsets by over 200 K, in several functionals alike. Growth counts as the film's where it's near its composition, the precursor doesn't go on depositing with its residues, and no one foreign solid stays favoured, with over one atom a nm² of its foreign elements on the face, through all the doses (in unlimited growth, the precursor's) of the last cycle, or of most of the last ones where they swing. One usually is after some dose, so a real film may be impure. Growth doesn't count as self-limited where a longer dose of the precursor, or of a co-reactant with Al or Zn, was found to raise the deposit steeply, to several layers. All four functionals put every checked deposition from a halide, a carbonyl or RuO4 too far uphill, by about half of its enthalpy's mean size, so a lack of growth, or etching, may be false even where they agree. This model missed our pass mark against published processes (70% of each outcome right, and temperatures within 50 K, better than guessing their median and 75% in order). So did an earlier version, whose cases guided its changes. It ran at its own doses, on flat faces, and is fitted to no case, but wasn't built blind to any. Growth counted, self-limited or not, at any temperature that the paper tried, unless one foreign solid stayed favoured. The figures are rev-vdW-DF2's. Its new cases are too few for a pass. Of 6 processes that grew the metal, it grew it in 3, but all of those are just old cases with one more dose. In 6 that grew an oxide or a nitride, it grew no metal, but nothing else either. For 7 precursors, its temperatures of decomposition were a mean 219 K from the published ones (42% of the absolute temperature; +162 K with its sign), or 120 K (23%; +40 K) if their carbon can become graphite, against 85 K for guessing their median. Many of the published ones are only upper bounds, and one is disputed. On the old cases, which are no test of the changes, it grew the metal in 19 of the 24 that did (RPBE in 4, and rev-vdW-DF2 in 2 if every adsorbate crowds every other), and wrongly in 3 of the 11 that didn't. It was off by 78 K (16%; +58 K) in 18 lowest reported temperatures of growth, against 47 K for guessing, and by 267 K (50%; +255 K) in 8 of decomposition, or 126 K (24%; +37 K) with graphite, against 86 K. Temperatures outside 50 to 650 °C count as those ends, and without graphite 9 of the 15 precursors didn't decompose below 650 °C. Most of the processes that grew the metal burn the ligands of Ru, Rh or Ir, and none confirms the model's growth from a chloride, or of a silicide or an aluminide. The model also missed our pass mark on published processes for Co, Cu, Ni, Pt, W and four nitrides, with no silicide or aluminide among them. They were listed beforehand, but the model was then changed after runs on closely related cycles, and a few weren't calculated. In rev-vdW-DF2 it grew the metal in 13 of 15 that did (7 if every adsorbate crowds every other, and 4 in RPBE), though two of those were only a Cu precursor's own decomposition. The count stayed at 13 until more of nitrogen's steps were added, which made it 14, but that came after these results had been seen, so the gain is no test. It grew the metal in just 2 of 12 more that had been set aside as poorer tests. It grew a conducting nitride in 2 of 10 that did, and only from 450 °C. Of 28 that gave an oxide, another nitride or nothing, it wrongly grew the conductor in 11 (4 with that crowding), and nothing in 14. With O₂ or O₃ as the only co-reactant, all 12 processes of Co, Cu, Ni and W really gave oxides, but it gave the metal in 7. It was off by a mean 122 K (23% of the absolute temperature; +89 K with its sign) in 11 lowest reported temperatures of growth, most of all on the nitrides, against 79 K for guessing their median. In 11 temperatures of decomposition, many only bounds and none on Cu or Ni, it was off by 264 K (51%; +264 K), or 135 K (26%; +84 K) with graphite, against 66 K. Those figures count as 650 °C the 2 that didn't grow below that, and the 7 that didn't decompose (1 with graphite)."], "members": [{"member": "Al₃Ti(110)", "note": "None up to 923 K in RPBE. Any metal from the precursor by itself grows at this compound face's rates, though it would soon cover the face, so such growth may be false. The precursor's carbon has no sink in the model's main runs, so any that stays shuts the face, and limits the growth by assumption. A lack of deposition by the precursor alone, or a window's upper end, is therefore no sign that it's stable. In the other limit, if its carbon can also become graphite with no barrier, which may be too easy, the precursor alone first goes on depositing at 125 °C in rev-vdW-DF2. Only bare C atoms and chains become graphite, so any other fragments can jam the face, and delay that by over 100 K. TiCl3 leaves as fast as its vapour pressure in the model allows at 200 to 225 °C in r²SCAN+rVV10; 225 °C in optB88-vdW. That rate is an upper bound, and the pressure can be several powers of ten off, so any etching, onset or end of growth there is unsure. Near or below the simulated amounts of C*, DFT's layers rebuild the face or react, so their saturation is unsure, and a real face may go on reacting."}, {"member": "γ-TiAl(110)", "note": "Any metal from the precursor by itself grows at this compound face's rates, though it would soon cover the face, so such growth may be false. The precursor's carbon has no sink in the model's main runs, so any that stays shuts the face, and limits the growth by assumption. A lack of deposition by the precursor alone, or a window's upper end, is therefore no sign that it's stable. In the other limit, if its carbon can also become graphite with no barrier, which may be too easy, the precursor alone first goes on depositing at 175 °C in rev-vdW-DF2. Only bare C atoms and chains become graphite, so any other fragments can jam the face, and delay that by over 100 K. TiCl3 leaves as fast as its vapour pressure in the model allows at 200 °C in r²SCAN+rVV10. That rate is an upper bound, and the pressure can be several powers of ten off, so any etching, onset or end of growth there is unsure. Near or below the simulated amounts of C*, DFT's layers rebuild the face or react, so their saturation is unsure, and a real face may go on reacting."}]}, {"quantity": "the lowest temperature at which the precursor by itself goes on depositing if its carbon can also become graphite with no barrier, in K", "methods_and_checks": ["Our own mean-field simulations of thermal ALD on one face of the film, every 25 °C from 50 to 650 °C, with rate constants from plane-wave DFT: rev-vdW-DF2's structures and vibrations, and each functional's single points. Doses are 10 Pa of the precursor for 2 s and 100 Pa of each co-reactant for 10 s. optB88-vdW is close kin to rev-vdW-DF2, and RPBE has no dispersion, which can give a molecule a false barrier to landing. The model has only the film's own surface and buries free carbon only where a quantity says so, so it can miss the decomposition that ends a real window. It assumes that by-products never return, so that an uphill cycle can run, that a dose of Si or B limits itself, and that just one layer of a compound film can react in a cycle, and mixes freely. It also assumes that H and a co-reactant's own species don't crowd the precursor's, though in DFT's layers they do. Many windows rest on that, so a note gives rev-vdW-DF2's value with shared crowding where it differs. Each cycle has its own list of steps, whose choice can change a carbon-bearing precursor's growth hundreds of times, and decide whether there is any. A full layer can jam, since a step's products need their whole size in it, which can give a false lack of growth. Growth can be very sensitive to those sizes: making one residue 7% smaller cut one cycle's a hundredfold, and giving fragments that differ only in H their own sizes, in place of one, moved some onsets by over 200 K, in several functionals alike. Growth counts as the film's where it's near its composition, the precursor doesn't go on depositing with its residues, and no one foreign solid stays favoured, with over one atom a nm² of its foreign elements on the face, through all the doses (in unlimited growth, the precursor's) of the last cycle, or of most of the last ones where they swing. One usually is after some dose, so a real film may be impure. Growth doesn't count as self-limited where a longer dose of the precursor, or of a co-reactant with Al or Zn, was found to raise the deposit steeply, to several layers. All four functionals put every checked deposition from a halide, a carbonyl or RuO4 too far uphill, by about half of its enthalpy's mean size, so a lack of growth, or etching, may be false even where they agree. This model missed our pass mark against published processes (70% of each outcome right, and temperatures within 50 K, better than guessing their median and 75% in order). So did an earlier version, whose cases guided its changes. It ran at its own doses, on flat faces, and is fitted to no case, but wasn't built blind to any. Growth counted, self-limited or not, at any temperature that the paper tried, unless one foreign solid stayed favoured. The figures are rev-vdW-DF2's. Its new cases are too few for a pass. Of 6 processes that grew the metal, it grew it in 3, but all of those are just old cases with one more dose. In 6 that grew an oxide or a nitride, it grew no metal, but nothing else either. For 7 precursors, its temperatures of decomposition were a mean 219 K from the published ones (42% of the absolute temperature; +162 K with its sign), or 120 K (23%; +40 K) if their carbon can become graphite, against 85 K for guessing their median. Many of the published ones are only upper bounds, and one is disputed. On the old cases, which are no test of the changes, it grew the metal in 19 of the 24 that did (RPBE in 4, and rev-vdW-DF2 in 2 if every adsorbate crowds every other), and wrongly in 3 of the 11 that didn't. It was off by 78 K (16%; +58 K) in 18 lowest reported temperatures of growth, against 47 K for guessing, and by 267 K (50%; +255 K) in 8 of decomposition, or 126 K (24%; +37 K) with graphite, against 86 K. Temperatures outside 50 to 650 °C count as those ends, and without graphite 9 of the 15 precursors didn't decompose below 650 °C. Most of the processes that grew the metal burn the ligands of Ru, Rh or Ir, and none confirms the model's growth from a chloride, or of a silicide or an aluminide. The model also missed our pass mark on published processes for Co, Cu, Ni, Pt, W and four nitrides, with no silicide or aluminide among them. They were listed beforehand, but the model was then changed after runs on closely related cycles, and a few weren't calculated. In rev-vdW-DF2 it grew the metal in 13 of 15 that did (7 if every adsorbate crowds every other, and 4 in RPBE), though two of those were only a Cu precursor's own decomposition. The count stayed at 13 until more of nitrogen's steps were added, which made it 14, but that came after these results had been seen, so the gain is no test. It grew the metal in just 2 of 12 more that had been set aside as poorer tests. It grew a conducting nitride in 2 of 10 that did, and only from 450 °C. Of 28 that gave an oxide, another nitride or nothing, it wrongly grew the conductor in 11 (4 with that crowding), and nothing in 14. With O₂ or O₃ as the only co-reactant, all 12 processes of Co, Cu, Ni and W really gave oxides, but it gave the metal in 7. It was off by a mean 122 K (23% of the absolute temperature; +89 K with its sign) in 11 lowest reported temperatures of growth, most of all on the nitrides, against 79 K for guessing their median. In 11 temperatures of decomposition, many only bounds and none on Cu or Ni, it was off by 264 K (51%; +264 K), or 135 K (26%; +84 K) with graphite, against 66 K. Those figures count as 650 °C the 2 that didn't grow below that, and the 7 that didn't decompose (1 with graphite)."], "members": [{"member": "Al₃Ti(110)", "note": "Any metal from the precursor by itself grows at this compound face's rates, though it would soon cover the face, so such growth may be false. The precursor's carbon has no sink in the model's main runs, so any that stays shuts the face, and limits the growth by assumption. A lack of deposition by the precursor alone, or a window's upper end, is therefore no sign that it's stable. In the other limit, if its carbon can also become graphite with no barrier, which may be too easy, the precursor alone first goes on depositing at 125 °C in rev-vdW-DF2. Only bare C atoms and chains become graphite, so any other fragments can jam the face, and delay that by over 100 K. TiCl3 leaves as fast as its vapour pressure in the model allows at 200 to 225 °C in r²SCAN+rVV10; 225 °C in optB88-vdW. That rate is an upper bound, and the pressure can be several powers of ten off, so any etching, onset or end of growth there is unsure. Near or below the simulated amounts of C*, DFT's layers rebuild the face or react, so their saturation is unsure, and a real face may go on reacting."}, {"member": "γ-TiAl(110)", "note": "With shared crowding, 498 K. Any metal from the precursor by itself grows at this compound face's rates, though it would soon cover the face, so such growth may be false. The precursor's carbon has no sink in the model's main runs, so any that stays shuts the face, and limits the growth by assumption. A lack of deposition by the precursor alone, or a window's upper end, is therefore no sign that it's stable. In the other limit, if its carbon can also become graphite with no barrier, which may be too easy, the precursor alone first goes on depositing at 175 °C in rev-vdW-DF2. Only bare C atoms and chains become graphite, so any other fragments can jam the face, and delay that by over 100 K. TiCl3 leaves as fast as its vapour pressure in the model allows at 200 °C in r²SCAN+rVV10. That rate is an upper bound, and the pressure can be several powers of ten off, so any etching, onset or end of growth there is unsure. Near or below the simulated amounts of C*, DFT's layers rebuild the face or react, so their saturation is unsure, and a real face may go on reacting.", "rev-vdW-DF2": 448.0, "optB88-vdW": 448.0}]}, {"quantity": "the width of the film's window of self-limited growth up to 400 °C, in K (25 for each temperature in it)", "methods_and_checks": ["Our own mean-field simulations of thermal ALD on one face of the film, every 25 °C from 50 to 650 °C, with rate constants from plane-wave DFT: rev-vdW-DF2's structures and vibrations, and each functional's single points. Doses are 10 Pa of the precursor for 2 s and 100 Pa of each co-reactant for 10 s. optB88-vdW is close kin to rev-vdW-DF2, and RPBE has no dispersion, which can give a molecule a false barrier to landing. The model has only the film's own surface and buries free carbon only where a quantity says so, so it can miss the decomposition that ends a real window. It assumes that by-products never return, so that an uphill cycle can run, that a dose of Si or B limits itself, and that just one layer of a compound film can react in a cycle, and mixes freely. It also assumes that H and a co-reactant's own species don't crowd the precursor's, though in DFT's layers they do. Many windows rest on that, so a note gives rev-vdW-DF2's value with shared crowding where it differs. Each cycle has its own list of steps, whose choice can change a carbon-bearing precursor's growth hundreds of times, and decide whether there is any. A full layer can jam, since a step's products need their whole size in it, which can give a false lack of growth. Growth can be very sensitive to those sizes: making one residue 7% smaller cut one cycle's a hundredfold, and giving fragments that differ only in H their own sizes, in place of one, moved some onsets by over 200 K, in several functionals alike. Growth counts as the film's where it's near its composition, the precursor doesn't go on depositing with its residues, and no one foreign solid stays favoured, with over one atom a nm² of its foreign elements on the face, through all the doses (in unlimited growth, the precursor's) of the last cycle, or of most of the last ones where they swing. One usually is after some dose, so a real film may be impure. Growth doesn't count as self-limited where a longer dose of the precursor, or of a co-reactant with Al or Zn, was found to raise the deposit steeply, to several layers. All four functionals put every checked deposition from a halide, a carbonyl or RuO4 too far uphill, by about half of its enthalpy's mean size, so a lack of growth, or etching, may be false even where they agree. This model missed our pass mark against published processes (70% of each outcome right, and temperatures within 50 K, better than guessing their median and 75% in order). So did an earlier version, whose cases guided its changes. It ran at its own doses, on flat faces, and is fitted to no case, but wasn't built blind to any. Growth counted, self-limited or not, at any temperature that the paper tried, unless one foreign solid stayed favoured. The figures are rev-vdW-DF2's. Its new cases are too few for a pass. Of 6 processes that grew the metal, it grew it in 3, but all of those are just old cases with one more dose. In 6 that grew an oxide or a nitride, it grew no metal, but nothing else either. For 7 precursors, its temperatures of decomposition were a mean 219 K from the published ones (42% of the absolute temperature; +162 K with its sign), or 120 K (23%; +40 K) if their carbon can become graphite, against 85 K for guessing their median. Many of the published ones are only upper bounds, and one is disputed. On the old cases, which are no test of the changes, it grew the metal in 19 of the 24 that did (RPBE in 4, and rev-vdW-DF2 in 2 if every adsorbate crowds every other), and wrongly in 3 of the 11 that didn't. It was off by 78 K (16%; +58 K) in 18 lowest reported temperatures of growth, against 47 K for guessing, and by 267 K (50%; +255 K) in 8 of decomposition, or 126 K (24%; +37 K) with graphite, against 86 K. Temperatures outside 50 to 650 °C count as those ends, and without graphite 9 of the 15 precursors didn't decompose below 650 °C. Most of the processes that grew the metal burn the ligands of Ru, Rh or Ir, and none confirms the model's growth from a chloride, or of a silicide or an aluminide. The model also missed our pass mark on published processes for Co, Cu, Ni, Pt, W and four nitrides, with no silicide or aluminide among them. They were listed beforehand, but the model was then changed after runs on closely related cycles, and a few weren't calculated. In rev-vdW-DF2 it grew the metal in 13 of 15 that did (7 if every adsorbate crowds every other, and 4 in RPBE), though two of those were only a Cu precursor's own decomposition. The count stayed at 13 until more of nitrogen's steps were added, which made it 14, but that came after these results had been seen, so the gain is no test. It grew the metal in just 2 of 12 more that had been set aside as poorer tests. It grew a conducting nitride in 2 of 10 that did, and only from 450 °C. Of 28 that gave an oxide, another nitride or nothing, it wrongly grew the conductor in 11 (4 with that crowding), and nothing in 14. With O₂ or O₃ as the only co-reactant, all 12 processes of Co, Cu, Ni and W really gave oxides, but it gave the metal in 7. It was off by a mean 122 K (23% of the absolute temperature; +89 K with its sign) in 11 lowest reported temperatures of growth, most of all on the nitrides, against 79 K for guessing their median. In 11 temperatures of decomposition, many only bounds and none on Cu or Ni, it was off by 264 K (51%; +264 K), or 135 K (26%; +84 K) with graphite, against 66 K. Those figures count as 650 °C the 2 that didn't grow below that, and the 7 that didn't decompose (1 with graphite)."], "members": [{"member": "Al₃Ti(110)", "note": "Any metal from the precursor by itself grows at this compound face's rates, though it would soon cover the face, so such growth may be false. The precursor's carbon has no sink in the model's main runs, so any that stays shuts the face, and limits the growth by assumption. A lack of deposition by the precursor alone, or a window's upper end, is therefore no sign that it's stable. In the other limit, if its carbon can also become graphite with no barrier, which may be too easy, the precursor alone first goes on depositing at 125 °C in rev-vdW-DF2. Only bare C atoms and chains become graphite, so any other fragments can jam the face, and delay that by over 100 K. TiCl3 leaves as fast as its vapour pressure in the model allows at 200 to 225 °C in r²SCAN+rVV10; 225 °C in optB88-vdW. That rate is an upper bound, and the pressure can be several powers of ten off, so any etching, onset or end of growth there is unsure. At 300 °C in optB88-vdW the cycles don't settle, but swing, and their mean is given. Such swings need the model's uniform layer, and may not be real. Near or below the simulated amounts of C* and N*, DFT's layers rebuild the face or react, so their saturation is unsure, and a real face may go on reacting.", "rev-vdW-DF2": 0.0, "r²SCAN+rVV10": 0.0, "optB88-vdW": 0.0, "RPBE": 0.0}, {"member": "γ-TiAl(110)", "note": "Any metal from the precursor by itself grows at this compound face's rates, though it would soon cover the face, so such growth may be false. The precursor's carbon has no sink in the model's main runs, so any that stays shuts the face, and limits the growth by assumption. A lack of deposition by the precursor alone, or a window's upper end, is therefore no sign that it's stable. In the other limit, if its carbon can also become graphite with no barrier, which may be too easy, the precursor alone first goes on depositing at 175 °C in rev-vdW-DF2. Only bare C atoms and chains become graphite, so any other fragments can jam the face, and delay that by over 100 K. TiCl3 leaves as fast as its vapour pressure in the model allows at 200 °C in r²SCAN+rVV10. That rate is an upper bound, and the pressure can be several powers of ten off, so any etching, onset or end of growth there is unsure. Near or below the simulated amounts of C* and N*, DFT's layers rebuild the face or react, so their saturation is unsure, and a real face may go on reacting.", "rev-vdW-DF2": 0.0, "r²SCAN+rVV10": 0.0, "optB88-vdW": 0.0, "RPBE": 0.0}], "agreement": {"margin": 25.0, "all methods but RPBE": {"on_each_member's_sign": {"agree": 0, "disagree": 0, "too_close_to_tell": 2}, "on_each_pair's_order": {"agree": 0, "disagree": 0, "too_close_to_tell": 1}}, "all methods": {"on_each_member's_sign": {"agree": 0, "disagree": 0, "too_close_to_tell": 2}, "on_each_pair's_order": {"agree": 0, "disagree": 0, "too_close_to_tell": 1}}, "r²SCAN+rVV10 against rev-vdW-DF2": {"on_each_member's_sign": {"agree": 0, "disagree": 0, "too_close_to_tell": 2}, "on_each_pair's_order": {"agree": 0, "disagree": 0, "too_close_to_tell": 1}, "mean_difference": 0.0, "mean_absolute_difference_as_percent_of_the_mean_size": null, "mean_absolute_difference_in_changes_between_members_as_percent_of_their_mean_size": null}, "optB88-vdW against rev-vdW-DF2": {"on_each_member's_sign": {"agree": 0, "disagree": 0, "too_close_to_tell": 2}, "on_each_pair's_order": {"agree": 0, "disagree": 0, "too_close_to_tell": 1}, "mean_difference": 0.0, "mean_absolute_difference_as_percent_of_the_mean_size": null, "mean_absolute_difference_in_changes_between_members_as_percent_of_their_mean_size": null}, "RPBE against rev-vdW-DF2": {"on_each_member's_sign": {"agree": 0, "disagree": 0, "too_close_to_tell": 2}, "on_each_pair's_order": {"agree": 0, "disagree": 0, "too_close_to_tell": 1}, "mean_difference": 0.0, "mean_absolute_difference_as_percent_of_the_mean_size": null, "mean_absolute_difference_in_changes_between_members_as_percent_of_their_mean_size": null}}}]}